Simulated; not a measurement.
{"formula": "K6GaAs3", "space_group": "P2_1/m", "property": "effective masses", "method": {"name": "r²SCAN+rVV10 without spin–orbit coupling or phonons, as the bare bands' conductivity masses, averaged over each edge's carriers at 300 K", "program": "The DFT code and BoltzTraP2 26.3.1", "known_error": "In our tests against HSE06 with spin–orbit coupling, r²SCAN's mean masses were 8% off for the electrons of 12 semiconductors and 13% off for the holes of nine, which were mostly too light."}, "notes": ["A carrier's mass is the harmonic mean over directions.", "The distance to the next band is the least at one k-point, among the states within 0.1 eV of the edge.", "Coordinates of k are in the reciprocal axes of the conventional cell."], "caution": "The crystal's structure or ground state is in some doubt; see the notes after the results.", "structure": {"cell": {"a": 9.707, "b": 5.663, "c": 11.258, "beta": 100.75}, "sites": [["K", "2e", 0.0391, 0.25, 0.0756], ["K", "2e", 0.0563, 0.25, 0.4601], ["K", "2e", 0.365, 0.25, 0.9794], ["K", "2e", 0.3813, 0.25, 0.3271], ["K", "2e", 0.4109, 0.25, 0.6309], ["K", "2e", 0.7556, 0.25, 0.221], ["Ga", "2e", 0.8221, 0.25, 0.7202], ["As", "2e", 0.072, 0.25, 0.7749], ["As", "2e", 0.674, 0.25, 0.8758], ["As", "2e", 0.7123, 0.25, 0.5096]], "relaxed_in": "r²SCAN+rVV10", "starting_structure": "a guess, made by putting other elements into another crystal's structure, and relaxing or resizing it with learned potentials"}, "values": {"electron_mass_mₑ": 0.23, "electron_masses_by_direction_mₑ": {"at 15° from a": 0.18, "at 15° from the normal to the ab plane": 0.2, "along b": 0.44}, "electron_density_of_states_mass_mₑ": 0.24, "effective_density_of_conduction_states_at_300_K_per_cm3": 2.9e+18, "conduction_bottom_at": "Γ", "distance_to_the_next_conduction_band_eV": 0.97, "hole_mass_mₑ": 2.4, "hole_masses_by_direction_mₑ": {"at 3° from the normal to the ab plane": 1.5, "along b": 3.3, "at 3° from a": 3.7}, "hole_density_of_states_mass_mₑ": 2.6, "effective_density_of_valence_states_at_300_K_per_cm3": 1.1e+20, "valence_top_at": "zone-boundary point k = (0.5, 0, 0)", "distance_to_the_next_valence_band_eV": 0.08}, "ground_state": {"method": "r²SCAN+rVV10", "program": "dft", "energy_above_hull_meV_per_atom": 0, "magnetic_order": "none"}, "notes_on_the_results": {"notes": ["The remaining notes are on the crystal's structure and ground state.", "At its size, the gap in r²SCAN+rVV10 is typically 20 to 40% too narrow, by our tests, and can be under half the real one."]}, "run_times": {"this_property": ["r²SCAN+rVV10 single point with band energies, 6 runs (20 atoms, 48 k-points): from 23 s (bands at 30 k-points) to 1.7 min (bands at 320 k-points) on 16 vCPUs (Intel Xeon), summing to 6.2 min.", "BoltzTraP2, band interpolation and Boltzmann transport (20 atoms, 7 bands, 524 irreducible k-points): 13 s on 4 vCPUs (Intel Xeon).", "Together these used 1.7 vCPU-hours."]}}